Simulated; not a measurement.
{"formula": "Mg3Rh2Ga2", "space_group": "R-3m", "property": "Bader charges", "method": {"name": "r²SCAN, with Bader's analysis of the density", "program": "our DFT code", "known_error": "In our tests on over 100 crystals, our DFT code's and VASP's mean charges of an element differed by 0.01 e in the median, and by about 0.3 e at most, in perchlorates, where our DFT code's match a calculation with all the electrons."}, "notes": ["Sites are numbered by element in the order of the structure's list, and are given only where an element's atoms differ by 0.05 e or more.", "A Bader charge is not an oxidation state: in a salt it's usually smaller, and in an alloy it also counts how the atoms share the space.", "Our own script averages the atoms' charges, and gives any maximum of the density on a bond between two like atoms of a non-metal or metalloid to those atoms.", "Electrons between the atoms, as in an electride, count as an atom's unless the density has a maximum there."], "values": {"mean_charges_e": {"Mg": 1.55, "Rh": -2.1, "Ga": -0.22}, "charges_of_unlike_sites_e": {"Mg1": 1.59, "Mg2": 1.52}, "mean_basin_volumes_Å3": {"Mg": 6.2, "Rh": 29.1, "Ga": 18.8}}, "structure": {"cell": {"a": 4.362, "c": 20.792}, "sites": [["Mg", "3a", 0, 0, 0], ["Mg", "6c", 0, 0, 0.135], ["Rh", "6c", 0, 0, 0.2694], ["Ga", "6c", 0, 0, 0.4]], "relaxed_in": "r²SCAN", "starting_structure": "a guess, made by putting other elements into another crystal's structure, and relaxing or resizing it with learned potentials"}, "ground_state": {"method": "r²SCAN", "program": "our DFT code", "energy_above_hull_meV_per_atom": 0, "magnetic_order": "none"}, "run_times": {"this_property": ["Our DFT code, r²SCAN single point with Bader charges (7 atoms, 864 k-points): 21 s on 4 vCPUs (AMD EPYC)."]}}